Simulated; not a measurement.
{"formula": "Ag3PdF8", "space_group": "R-3m", "property": "Bader charges", "method": {"name": "r²SCAN, with Bader's analysis of the density", "program": "our DFT code", "known_error": "In our tests on over 100 crystals, our DFT code's and VASP's mean charges of an element differed by 0.01 e in the median, and by about 0.3 e at most, in perchlorates, where our DFT code's match a calculation with all the electrons."}, "notes": ["A Bader charge is not an oxidation state: in a salt it's usually smaller, and in an alloy it also counts how the atoms share the space.", "Our own script averages the atoms' charges, and gives any maximum of the density on a bond between two like atoms of a non-metal or metalloid to those atoms.", "Electrons between the atoms, as in an electride, count as an atom's unless the density has a maximum there.", "The remaining notes are on the crystal's structure and ground state.", "Without a U, r²SCAN can turn an insulating oxide or halide with moments into a metal.", "r²SCAN can give a metal moments that are too large, or that the real one lacks, and can choose the wrong order."], "caution": "The crystal's structure or ground state is in some doubt; see the notes after the results.", "values": {"mean_charges_e": {"Ag": 1.05, "Pd": 1.81, "F": -0.62}, "mean_basin_volumes_Å3": {"Ag": 17.0, "Pd": 10.8, "F": 12.8}}, "structure": {"cell": {"a": 7.495, "c": 10.135}, "sites": [["Ag", "9d", 0.5, 0, 0.5], ["Pd", "3b", 0, 0, 0.5], ["F", "6c", 0, 0, 0.1514], ["F", "18h", 0.1248, 0.8752, 0.6056]], "relaxed_in": "r²SCAN", "starting_structure": "a guess, made by putting other elements into another crystal's structure, and relaxing or resizing it with learned potentials"}, "ground_state": {"method": "r²SCAN", "program": "our DFT code", "energy_above_hull_meV_per_atom": 0, "magnetic_order": "ferromagnetic", "kind_of_order_is_decided_in_this_method": false}, "notes_on_the_results": {"notes": ["The remaining notes are on the crystal's structure and ground state.", "The magnetic order is undecided, since the lowest states are too close to rank with confidence.", "The ground state's Fermi level lies about 0.3 eV below a gap of about 0.6 eV, with 1 hole between them for every 12 atoms."]}, "run_times": {"this_property": ["Our DFT code, r²SCAN single point with Bader charges (12 atoms, 640 k-points, spin-polarised): 25 s on 16 vCPUs (AMD EPYC)."]}}